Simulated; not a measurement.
{"material": "P6₃/mmc Ti₂GaN(10-10) on R-3m BaSiF₆(11-20)", "family": "metals on semiconductors and insulators", "design": {"substrate": "BaSiF6", "film": "Ti2GaN", "fit": 1}, "method": "One abrupt interface between two stoichiometric slabs in vacuum, at 0 K, with the film strained to the substrate. Indices are on the axes of each space group's standard setting. Each crystal was relaxed beforehand in r²SCAN+rVV10 in VASP. The learned potential PET-MAD ranked its faces and endings, and with D3 chose the arrangement, and but for magnetic metals and some other magnets set the film's thinning and inner displacements and each slab's far face, which DFT holds as they are. r²SCAN+rVV10 in our DFT code (PAW, 480 eV, dipole correction) relaxed up to 6 Å on each side of the interface, and the same atoms of each slab alone, for up to three pairs of endings. The values are those of the pair with the highest work of separation less the cost of its two cuts, which is the potential's less what the bare slabs gain in DFT. Band edges are those of the unstrained bulk crystals in HSE06, plus any spin–orbit shift from r²SCAN in VASP, lined up by the atoms' potentials in each slab's middle, and followed to the interface along any field there.", "check_against_measurements": {"summary": "The barriers were compared with published measurements on 249 pairs, whatever face was measured and with a pair's two barriers related by its measured gap, and were 0.45 eV off for electrons and 0.53 for holes (root mean square), with the largest misses on wide gaps. Their differences between two substrates under one metal beat predicting none, though for electrons only narrowly without the gaps of over 5 eV, but those between two metals on one substrate didn't: they were 0.44 eV off against 0.38, though 70% of those measured at 0.2 eV or more had the right sign. The works were compared with those of 62 pairs, mostly from liquid drops on ceramics or glass and then raised by 28% (the median by which the solid metals' calculated surface energies exceed their liquids' measured surface tensions), and were 0.76 J/m² too high on average, most of all on nitrides, SiC and diamond, and their differences were worse than predicting none (1.04 against 0.54 J/m²). The dipole is unchecked. Where two metals' barriers were calculated to differ by 0.65 eV or more, the measured difference was typically a third of that, so a ranking of metals is the calculation's, and may not hold in real contacts. The 25 electron barriers that were calculated at 0.6 eV or less, with 1.5 eV or more for holes, were 0.5 eV too low on average. About a fifth of the library was added after this comparison: most of its magnets, ordered alloys and semimetals, every crystal of over 24 atoms, and those with Pr, Nd or a noble gas. Eleven electron barriers with those metals, seven of them Cr's, were then 0.77 eV off, or 0.43 without Cr on BN, which was 2.2 eV too low. Three more were stopped unfinished.", "properties": {"electron barrier": {"bar": "missed, with an error in a change of substrate of 0.63 eV, against a bar of 0.40 and 1.31 for predicting no change", "least_change_taken_as_resolved": "0.65 eV"}, "hole barrier": {"bar": "missed, with an error in a change of substrate of 0.80 eV, against a bar of 0.40 and 1.71 for predicting no change", "least_change_taken_as_resolved": "0.8 eV"}}, "failed": {"a barrier's change between two metals on one substrate": "an error of 0.44 eV, against a bar of 0.40 and 0.38 for predicting no change", "work of separation": "an error in a change of 1.04 J/m², against a bar of 0.45 and 0.54 for predicting no change"}}, "known_limit": "Against measurements of liquid metals on crystals with a gap, this method's works of separation did worse than predicting no change. They are those of ideal, clean faces, and can be many times the measured ones, above all on diamond, SiC and nitrides.", "warnings": ["Nothing tests how far the two crystals would react in time, or whether this interface could be grown. Other faces, endings or oxygen contents can give very different values."], "substrate": {"formula": "BaSiF6", "space_group": "R-3m", "lattice_lengths_A": [7.131, 7.131, 6.939], "face": "(11-20)", "cells_in_the_ending": 1, "outer_planes_before_relaxing": "F₂, BaSiF₂ at 1.2 Å, F₂ at 2.4 Å", "on_the_relaxed_bare_face": "each element's outermost atom lies at a depth of 0.0 Å for F, 1.1 Å for Si and 1.3 Å for Ba", "hse06_gap_eV": 10.32, "r2scan_rvv10_gap_without_spin_orbit_coupling_eV": 8.84, "spin_orbit_coupling_included": true, "bare_ionisation_energy_eV": 10.49, "bare_electron_affinity_eV": 0.18}, "film": {"formula": "Ti2GaN", "space_group": "P6_3/mmc", "lattice_lengths_A": [2.993, 2.993, 13.243], "face": "(10-10)", "cells_in_the_ending": 1, "outer_planes_before_relaxing": "Ga, Ti₂ at 0.9 Å, N₂ at 1.7 Å, Ti₂Ga at 2.6 Å", "on_the_relaxed_bare_face": "each element's outermost atom lies at a depth of 0.0 Å for Ga, 0.7 Å for Ti and 1.3 Å for N", "note": "The lattice lengths are the unstrained crystal's, and the bare levels the strained film's.", "bare_work_function_eV": 3.93}, "fit": "2 cells of Ti₂GaN(10-10) on 3 of BaSiF₆(11-20), with [1-210] along [1-102], in 85.7 Å² and 224 atoms; the film is strained by +4.6% and +3.4% in the plane and −1.7% along its normal", "values": {"electron_barrier_eV": 3.02, "hole_barrier_eV": 7.3, "work_of_separation_J_per_m2": 0.31, "shortest_distance_across_A": 2.15, "interface_dipole_eV": 0.73}, "standard_errors": {}, "definitions": {"electron_barrier_eV": "The substrate's conduction edge less the Fermi level.", "hole_barrier_eV": "The Fermi level less the substrate's valence edge.", "work_of_separation_J_per_m2": "The energy to part the interface into two relaxed slabs, with the film still strained.", "shortest_distance_across_A": "The shortest distance between an atom of the substrate and one of the film.", "interface_dipole_eV": "How far joining raises the film's levels against the substrate's, from where a common vacuum level puts them."}, "search": ["the learned potential PET-MAD, with D3's dispersion, relaxed 32 placings, and has a work of separation of 0.62 J/m² for this one", "BaSiF₆ ends, before relaxing and in one cell of its face, in F₂, BaSiF₂ at 1.2 Å, F₂ at 2.4 Å", "Ti₂GaN ends, before relaxing and in one cell of its face, in Ga, Ti₂ at 0.9 Å, N₂ at 1.7 Å, Ti₂Ga at 2.6 Å"], "other_endings": [], "bonding": "shortest distance across 2.15 Å (Ti–F, the film's atom first); contacts within 1.17 times their covalent radii and 0.7 Å of both atoms' shortest: Ti–F 2.3 per nm² at 2.15–2.29 Å, Ga–Ba 1.2 per nm² at 3.44 Å, Ti–Ba 2.3 per nm² at 4.01–4.22 Å", "structure": {"cell_A": [[-1.324, 6.049, 0.0], [-14.167, 0.0, 0.0], [0.0, 0.0, 48.0]], "symbols": "F F Ba Si F F F F F F Ba Si F F F F F F Ba Si F F F F F F Ba Si F F F F F F Ba Si F F F F F F Ba Si F F F F F F Ba Si F F F F F F Ba Si F F F F F F Ba Si F F F F F F Ba Si F F F F F F Ba Si F F F F F F Ba Si F F F F F F Ba Si F F F F F F Ba Si F F F F F F Ba Si F F F F F F Ba Si F F F F F F Ba Si F F F F F F Ba Si F F F F Ga Ti Ti N N Ti Ti Ga Ti Ti Ga N N Ti Ti Ga Ti Ti Ga N N Ti Ti Ga Ti Ti Ga N N Ti Ti Ga Ti Ti Ga N N Ti Ti Ga Ga Ti Ti N N Ti Ti Ga Ti Ti Ga N N Ti Ti Ga Ti Ti Ga N N Ti Ti Ga Ti Ti Ga N N Ti Ti Ga Ti Ti Ga N N Ti Ti Ga", "substrate_atoms": 144, "positions_from_the_learned_potential_A": [[-6.04, 0.62, 6.52], [-9.46, 5.42, 6.53], [-5.38, 3.02, 7.8], [-8.41, 6.05, 7.65], [-7.62, 4.52, 7.68], [-7.87, 1.52, 7.68], [-9.45, 5.48, 8.89], [-6.03, 0.57, 8.89], [-6.66, 3.56, 10.15], [-8.83, 2.49, 10.15], [-6.05, 6.05, 11.29], [-7.74, 3.02, 11.34], [-7.04, 1.49, 11.33], [-8.45, 4.56, 11.33], [-8.83, 2.49, 12.52], [-6.66, 3.56, 12.52], [-6.0, 0.54, 13.71], [-9.49, 5.51, 13.71], [-5.38, 3.02, 14.9], [-8.41, 6.05, 14.9], [-7.7, 4.51, 14.9], [-7.79, 1.54, 14.9], [-9.49, 5.51, 16.09], [-6.0, 0.54, 16.09], [-6.66, 3.56, 17.28], [-8.83, 2.49, 17.28], [-6.05, 6.05, 18.47], [-7.75, 3.02, 18.47], [-7.04, 1.48, 18.47], [-8.45, 4.57, 18.47], [-8.83, 2.49, 19.65], [-6.66, 3.56, 19.65], [-6.0, 0.54, 20.84], [-9.49, 5.51, 20.84], [-5.37, 3.0, 21.96], [-8.39, 6.01, 22.02], [-7.67, 4.48, 22.0], [-7.8, 1.49, 22.12], [-9.45, 5.41, 23.23], [-5.98, 0.48, 23.24], [-6.71, 3.55, 24.44], [-8.87, 2.53, 24.77], [-10.74, 5.97, 25.43], [-7.62, 3.1, 25.76], [-6.99, 1.53, 25.82], [-8.37, 4.66, 25.79], [-8.59, 2.68, 27.14], [-6.46, 3.7, 26.8], [-1.31, 0.62, 6.52], [-4.74, 5.42, 6.53], [-14.83, 3.02, 7.8], [-3.68, 6.05, 7.65], [-2.9, 4.52, 7.68], [-3.15, 1.52, 7.68], [-4.73, 5.48, 8.89], [-1.31, 0.57, 8.89], [-1.94, 3.56, 10.15], [-4.11, 2.49, 10.15], [-15.49, 6.05, 11.29], [-3.02, 3.02, 11.34], [-2.32, 1.49, 11.33], [-3.72, 4.56, 11.33], [-4.11, 2.49, 12.52], [-1.94, 3.56, 12.52], [-1.27, 0.54, 13.71], [-4.77, 5.51, 13.71], [-0.66, 3.02, 14.9], [-3.69, 6.05, 14.9], [-2.98, 4.51, 14.9], [-3.07, 1.54, 14.9], [-4.77, 5.51, 16.09], [-1.27, 0.54, 16.09], [-1.94, 3.56, 17.28], [-4.11, 2.49, 17.28], [-1.32, 6.05, 18.47], [-3.02, 3.02, 18.47], [-2.32, 1.48, 18.47], [-3.73, 4.57, 18.47], [-4.11, 2.49, 19.65], [-1.94, 3.56, 19.65], [-1.27, 0.54, 20.84], [-4.77, 5.51, 20.84], [-0.66, 3.0, 21.95], [-3.67, 6.02, 22.01], [-2.96, 4.49, 22.01], [-3.07, 1.5, 22.1], [-4.72, 5.45, 23.24], [-1.24, 0.5, 23.21], [-2.05, 3.56, 24.5], [-4.15, 2.47, 24.68], [-4.63, 0.02, 25.52], [-2.99, 2.99, 25.82], [-2.21, 1.46, 25.7], [-3.75, 4.53, 25.9], [-3.91, 2.36, 27.05], [-1.8, 3.59, 26.86], [-10.76, 0.62, 6.52], [-14.18, 5.42, 6.53], [-10.1, 3.02, 7.8], [-13.13, 6.05, 7.65], [-12.34, 4.52, 7.68], [-12.59, 1.52, 7.68], [-14.17, 5.48, 8.89], [-10.75, 0.57, 8.89], [-11.39, 3.56, 10.15], [-13.55, 2.49, 10.15], [-10.77, 6.05, 11.29], [-12.47, 3.02, 11.34], [-11.76, 1.49, 11.33], [-13.17, 4.56, 11.33], [-13.56, 2.49, 12.52], [-11.38, 3.56, 12.52], [-10.72, 0.54, 13.71], [-14.22, 5.51, 13.71], [-10.11, 3.02, 14.9], [-13.13, 6.05, 14.9], [-12.42, 4.51, 14.9], [-12.51, 1.54, 14.9], [-14.22, 5.51, 16.09], [-10.72, 0.54, 16.09], [-11.38, 3.56, 17.28], [-13.56, 2.49, 17.28], [-10.77, 6.05, 18.47], [-12.47, 3.02, 18.47], [-11.76, 1.48, 18.47], [-13.17, 4.57, 18.47], [-13.56, 2.49, 19.65], [-11.38, 3.56, 19.65], [-10.72, 0.54, 20.84], [-14.22, 5.51, 20.84], [-10.1, 2.99, 21.93], [-13.11, 6.0, 22.01], [-12.4, 4.47, 21.95], [-12.51, 1.48, 22.14], [-14.13, 5.41, 23.25], [-10.65, 0.46, 23.19], [-11.67, 3.52, 24.25], [-13.78, 2.45, 24.67], [-1.35, 5.93, 25.45], [-12.46, 2.9, 25.59], [-11.81, 1.34, 25.42], [-13.17, 4.41, 25.95], [-13.29, 2.22, 27.04], [-11.14, 3.34, 26.49], [-3.81, 2.37, 41.48], [-6.24, 3.42, 40.68], [-2.03, 4.36, 40.68], [-14.01, 0.08, 40.12], [-7.1, 1.64, 40.11], [-8.53, 2.91, 39.25], [-13.24, 1.84, 39.26], [-4.13, 3.88, 39.04], [-6.66, 4.91, 38.3], [-2.27, 5.89, 38.3], [-11.22, 3.9, 38.57], [-14.25, 1.62, 37.51], [-7.52, 3.13, 37.51], [-8.32, 1.37, 36.67], [-12.79, 0.36, 36.67], [-3.8, 2.38, 36.64], [-6.37, 3.4, 35.82], [-1.9, 4.37, 35.83], [-10.89, 2.38, 35.82], [-13.93, 0.11, 34.98], [-7.18, 1.62, 34.98], [-8.66, 2.87, 34.14], [-13.12, 1.88, 34.14], [-4.13, 3.89, 33.99], [-6.71, 4.89, 33.28], [-2.22, 5.91, 33.27], [-11.22, 3.88, 33.38], [-14.27, 1.62, 32.44], [-7.5, 3.13, 32.45], [-8.37, 1.35, 31.66], [-12.75, 0.37, 31.63], [-3.8, 2.36, 31.36], [-6.49, 3.35, 30.7], [-1.79, 4.42, 30.69], [-10.88, 2.36, 31.0], [-14.52, 3.15, 29.85], [-7.91, 4.62, 29.86], [-8.7, 2.86, 29.18], [-13.07, 1.91, 29.14], [-11.2, 3.92, 28.85], [-4.47, 5.4, 41.48], [-5.58, 0.39, 40.68], [-1.36, 1.33, 40.68], [-14.67, 3.11, 40.12], [-7.76, 4.67, 40.11], [-9.19, 5.94, 39.25], [-13.9, 4.86, 39.26], [-3.47, 0.86, 39.04], [-6.0, 1.88, 38.3], [-1.6, 2.86, 38.3], [-10.56, 0.87, 38.57], [-14.91, 4.64, 37.51], [-6.86, 0.11, 37.51], [-8.98, 4.39, 36.67], [-13.45, 3.38, 36.67], [-4.46, 5.4, 36.64], [-5.7, 0.37, 35.82], [-1.24, 1.35, 35.83], [-11.55, 5.4, 35.82], [-14.59, 3.13, 34.98], [-7.84, 4.64, 34.98], [-9.32, 5.9, 34.15], [-13.78, 4.9, 34.14], [-3.47, 0.87, 34.0], [-6.05, 1.87, 33.28], [-1.56, 2.88, 33.27], [-10.56, 0.88, 33.37], [-14.93, 4.65, 32.44], [-6.84, 0.1, 32.46], [-9.03, 4.37, 31.66], [-13.41, 3.4, 31.65], [-4.47, 5.43, 31.37], [-5.82, 0.32, 30.71], [-1.1, 1.4, 30.68], [-11.55, 5.42, 31.08], [-13.88, 0.14, 29.81], [-7.25, 1.59, 29.86], [-9.41, 5.87, 29.33], [-13.7, 4.91, 29.28], [-10.58, 0.82, 28.79]], "relaxed_positions_A": [[-6.04, 0.62, 6.52], [-9.46, 5.42, 6.53], [-5.38, 3.02, 7.8], [-8.41, 6.05, 7.65], [-7.62, 4.52, 7.68], [-7.87, 1.52, 7.68], [-9.45, 5.48, 8.89], [-6.03, 0.57, 8.89], [-6.66, 3.56, 10.15], [-8.83, 2.49, 10.15], [-6.05, 6.05, 11.29], [-7.74, 3.02, 11.34], [-7.04, 1.49, 11.33], [-8.45, 4.56, 11.33], [-8.83, 2.49, 12.52], [-6.66, 3.56, 12.52], [-6.0, 0.54, 13.71], [-9.49, 5.51, 13.71], [-5.38, 3.02, 14.9], [-8.41, 6.05, 14.9], [-7.7, 4.51, 14.9], [-7.79, 1.54, 14.9], [-9.49, 5.51, 16.09], [-6.0, 0.54, 16.09], [-6.66, 3.56, 17.28], [-8.83, 2.49, 17.28], [-6.05, 6.05, 18.47], [-7.75, 3.02, 18.47], [-7.04, 1.48, 18.47], [-8.45, 4.57, 18.47], [-8.83, 2.49, 19.65], [-6.66, 3.56, 19.65], [-6.0, 0.54, 20.84], [-9.49, 5.51, 20.84], [-5.36, 3.0, 22.05], [-8.39, 6.02, 22.03], [-7.68, 4.49, 21.98], [-7.78, 1.5, 22.08], [-9.46, 5.47, 23.21], [-5.98, 0.49, 23.21], [-6.71, 3.55, 24.36], [-8.87, 2.52, 24.67], [-10.78, 5.99, 25.61], [-7.65, 3.11, 25.69], [-6.98, 1.54, 25.73], [-8.37, 4.67, 25.65], [-8.58, 2.7, 27.05], [-6.47, 3.72, 26.71], [-1.31, 0.62, 6.52], [-4.74, 5.42, 6.53], [-14.83, 3.02, 7.8], [-3.68, 6.05, 7.65], [-2.9, 4.52, 7.68], [-3.15, 1.52, 7.68], [-4.73, 5.48, 8.89], [-1.31, 0.57, 8.89], [-1.94, 3.56, 10.15], [-4.11, 2.49, 10.15], [-15.49, 6.05, 11.29], [-3.02, 3.02, 11.34], [-2.32, 1.49, 11.33], [-3.72, 4.56, 11.33], [-4.11, 2.49, 12.52], [-1.94, 3.56, 12.52], [-1.27, 0.54, 13.71], [-4.77, 5.51, 13.71], [-0.66, 3.02, 14.9], [-3.69, 6.05, 14.9], [-2.98, 4.51, 14.9], [-3.07, 1.54, 14.9], [-4.77, 5.51, 16.09], [-1.27, 0.54, 16.09], [-1.94, 3.56, 17.28], [-4.11, 2.49, 17.28], [-1.32, 6.05, 18.47], [-3.02, 3.02, 18.47], [-2.32, 1.48, 18.47], [-3.73, 4.57, 18.47], [-4.11, 2.49, 19.65], [-1.94, 3.56, 19.65], [-1.27, 0.54, 20.84], [-4.77, 5.51, 20.84], [-0.65, 2.99, 22.06], [-3.67, 6.03, 22.02], [-2.97, 4.49, 21.99], [-3.05, 1.52, 22.08], [-4.73, 5.46, 23.23], [-1.25, 0.47, 23.21], [-2.0, 3.59, 24.44], [-4.11, 2.48, 24.51], [-4.66, 0.04, 25.56], [-2.99, 2.99, 25.71], [-2.22, 1.46, 25.6], [-3.75, 4.53, 25.77], [-4.0, 2.36, 26.87], [-1.85, 3.56, 26.8], [-10.76, 0.62, 6.52], [-14.18, 5.42, 6.53], [-10.1, 3.02, 7.8], [-13.13, 6.05, 7.65], [-12.34, 4.52, 7.68], [-12.59, 1.52, 7.68], [-14.17, 5.48, 8.89], [-10.75, 0.57, 8.89], [-11.39, 3.56, 10.15], [-13.55, 2.49, 10.15], [-10.77, 6.05, 11.29], [-12.47, 3.02, 11.34], [-11.76, 1.49, 11.33], [-13.17, 4.56, 11.33], [-13.56, 2.49, 12.52], [-11.38, 3.56, 12.52], [-10.72, 0.54, 13.71], [-14.22, 5.51, 13.71], [-10.11, 3.02, 14.9], [-13.13, 6.05, 14.9], [-12.42, 4.51, 14.9], [-12.51, 1.54, 14.9], [-14.22, 5.51, 16.09], [-10.72, 0.54, 16.09], [-11.38, 3.56, 17.28], [-13.56, 2.49, 17.28], [-10.77, 6.05, 18.47], [-12.47, 3.02, 18.47], [-11.76, 1.48, 18.47], [-13.17, 4.57, 18.47], [-13.56, 2.49, 19.65], [-11.38, 3.56, 19.65], [-10.72, 0.54, 20.84], [-14.22, 5.51, 20.84], [-10.09, 2.99, 22.04], [-13.1, 6.0, 22.02], [-12.41, 4.47, 21.92], [-12.5, 1.48, 22.09], [-14.16, 5.43, 23.23], [-10.65, 0.45, 23.18], [-11.66, 3.44, 24.15], [-13.77, 2.39, 24.57], [-1.3, 5.94, 25.59], [-12.47, 2.88, 25.53], [-11.82, 1.32, 25.35], [-13.19, 4.4, 25.74], [-13.34, 2.29, 26.92], [-11.16, 3.36, 26.41], [-3.85, 2.4, 41.52], [-6.28, 3.44, 40.72], [-2.07, 4.38, 40.72], [-14.05, 0.11, 40.16], [-7.15, 1.67, 40.16], [-8.58, 2.94, 39.3], [-13.28, 1.86, 39.3], [-4.17, 3.9, 39.08], [-6.71, 4.93, 38.34], [-2.31, 5.91, 38.34], [-11.26, 3.92, 38.61], [-14.29, 1.64, 37.55], [-7.57, 3.16, 37.55], [-8.37, 1.39, 36.71], [-12.83, 0.38, 36.72], [-3.85, 2.4, 36.68], [-6.41, 3.42, 35.87], [-1.94, 4.4, 35.87], [-10.93, 2.4, 35.87], [-13.98, 0.13, 35.02], [-7.22, 1.64, 35.02], [-8.69, 2.9, 34.18], [-13.18, 1.9, 34.17], [-4.18, 3.91, 34.07], [-6.73, 4.92, 33.32], [-2.29, 5.92, 33.32], [-11.26, 3.89, 33.42], [-14.33, 1.65, 32.47], [-7.53, 3.16, 32.48], [-8.4, 1.38, 31.69], [-12.81, 0.4, 31.67], [-3.85, 2.39, 31.53], [-6.51, 3.38, 30.74], [-1.87, 4.43, 30.76], [-10.92, 2.34, 31.0], [-14.64, 3.15, 29.87], [-7.88, 4.65, 29.86], [-8.74, 2.86, 29.19], [-13.12, 1.91, 29.17], [-11.26, 4.0, 28.9], [-4.51, 5.42, 41.52], [-5.62, 0.42, 40.72], [-1.41, 1.36, 40.72], [-14.71, 3.13, 40.16], [-7.81, 4.69, 40.16], [-9.24, 5.96, 39.3], [-13.94, 4.89, 39.3], [-3.51, 0.88, 39.08], [-6.04, 1.91, 38.34], [-1.65, 2.89, 38.34], [-10.6, 0.9, 38.61], [-14.96, 4.67, 37.55], [-6.91, 0.13, 37.55], [-9.03, 4.41, 36.71], [-13.49, 3.4, 36.72], [-4.51, 5.42, 36.68], [-5.75, 0.4, 35.87], [-1.28, 1.37, 35.87], [-11.59, 5.43, 35.87], [-14.64, 3.16, 35.02], [-7.89, 4.67, 35.02], [-9.35, 5.92, 34.18], [-13.84, 4.92, 34.17], [-3.52, 0.89, 34.06], [-6.07, 1.9, 33.32], [-1.63, 2.9, 33.32], [-10.61, 0.91, 33.42], [-14.99, 4.66, 32.48], [-6.88, 0.13, 32.49], [-9.09, 4.39, 31.66], [-13.45, 3.42, 31.65], [-4.51, 5.43, 31.51], [-5.83, 0.36, 30.77], [-1.19, 1.42, 30.74], [-11.61, 5.47, 31.12], [-14.0, 0.15, 29.85], [-7.22, 1.64, 29.88], [-9.43, 5.9, 29.38], [-13.79, 4.94, 29.33], [-10.6, 0.77, 28.74]], "largest_force_eV_per_A": 0.184}, "run_times": ["structure search with the learned potential PET-MAD and D3 (224 atoms): 1,032 s on 16 vCPUs (AMD EPYC).", "r²SCAN+rVV10 potentials and edges of a bulk crystal in our DFT code (8 atoms): 7 s on 16 vCPUs (Intel Xeon).", "HSE06 band edges of a bulk crystal in our DFT code (8 atoms): 8 s on 16 vCPUs (AMD EPYC).", "r²SCAN+rVV10 relaxation of a slab in our DFT code, 3 runs (80 to 224 atoms): 110 to 2,419 s each on 16 vCPUs (AMD EPYC).", "r²SCAN+rVV10 single point of a slab in our DFT code (224 atoms): 223 s on 60 vCPUs (Intel Xeon).", "r²SCAN+rVV10 single point of a slab in our DFT code, 2 runs (80 to 144 atoms): 73 to 183 s each on 16 vCPUs (AMD EPYC)."]}